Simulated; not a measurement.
{"formula": "Bi6HfO8(PO4)2", "space_group": "C2", "property": "infrared spectrum", "method": {"name": "r²SCAN, from the harmonic vibrations at Γ and the Born charges", "program": "dft", "known_error": "In our tests of r²SCAN on 200 measured infrared and Raman lines of 41 crystals, half of the frequencies were within 1.6% and nine in ten within 7%, soft ones worst, but no intensity was compared with a measurement."}, "notes": ["By symmetry, the optical modes are 35A + 37B, seen in both Raman and infrared spectra.", "Only a few kinds of bond are examined in naming a mode's motion, so it may also stretch others.", "The lines are at their harmonic, transverse frequencies. Stability away from Γ wasn't calculated. Intensities are areas, averaged over directions and for a mole of the formula as it's written. A relative one has the largest as 100. Brackets give the direction of the field that is absorbed. Only the main shares of the kinetic energy are given.", "r²SCAN can greatly overstate the polar distortion of a salt of Pb or Bi, and the frequencies and the static permittivity may then be well off.", "The values leave out spin–orbit coupling.", "The remaining notes are on the crystal's structure and ground state.", "With spin–orbit coupling a gap in r²SCAN is usually too narrow, so it needn't be nearer the real one than the gap without."], "caution": "Some of these results are doubtful; see the notes after them.", "values": {"infrared_active_lines": 72, "strongest_line_cm-1": 1118, "its_intensity_km_per_mol": 2846, "total_intensity_km_per_mol": 25773, "highest_polar_longitudinal_frequency_cm-1": 1166, "lines": [{"frequency_cm-1": 39, "symmetry": "A (∥ b)", "relative_intensity": 7, "raman_active": true, "kinetic_energy": "Bi 50%, Hf 21%, O 21%"}, {"frequency_cm-1": 49, "symmetry": "B (⊥ b)", "relative_intensity": 4, "raman_active": true, "kinetic_energy": "Bi 51%, O 39%"}, {"frequency_cm-1": 59, "symmetry": "B (⊥ b)", "relative_intensity": 7, "raman_active": true, "kinetic_energy": "O 43%, Bi 33%, Hf 17%"}, {"frequency_cm-1": 61, "symmetry": "B (⊥ b)", "relative_intensity": 0, "raman_active": true, "kinetic_energy": "Bi 72%, O 26%"}, {"frequency_cm-1": 70, "symmetry": "B (⊥ b)", "relative_intensity": 8, "raman_active": true, "kinetic_energy": "Bi 76%"}, {"frequency_cm-1": 72, "symmetry": "A (∥ b)", "relative_intensity": 0, "raman_active": true, "kinetic_energy": "Bi 90%"}, {"frequency_cm-1": 72, "symmetry": "A (∥ b)", "relative_intensity": 0, "raman_active": true, "kinetic_energy": "Bi 85%"}, {"frequency_cm-1": 82, "symmetry": "A (∥ b)", "relative_intensity": 0, "raman_active": true, "kinetic_energy": "Bi 90%"}, {"frequency_cm-1": 82, "symmetry": "B (⊥ b)", "relative_intensity": 2, "raman_active": true, "kinetic_energy": "Bi 69%, O 21%"}, {"frequency_cm-1": 85, "symmetry": "A (∥ b)", "relative_intensity": 6, "raman_active": true, "kinetic_energy": "Bi 77%, O 18%"}, {"frequency_cm-1": 87, "symmetry": "B (⊥ b)", "relative_intensity": 0, "raman_active": true, "kinetic_energy": "Bi 69%, O 22%"}, {"frequency_cm-1": 95, "symmetry": "B (⊥ b)", "relative_intensity": 3, "raman_active": true, "kinetic_energy": "Bi 79%"}, {"frequency_cm-1": 104, "symmetry": "B (⊥ b)", "relative_intensity": 23, "raman_active": true, "kinetic_energy": "O 74%"}, {"frequency_cm-1": 105, "symmetry": "A (∥ b)", "relative_intensity": 0, "raman_active": true, "kinetic_energy": "Bi 61%, O 30%"}, {"frequency_cm-1": 108, "symmetry": "B (⊥ b)", "relative_intensity": 23, "raman_active": true, "kinetic_energy": "Bi 46%, O 37%"}, {"frequency_cm-1": 117, "symmetry": "A (∥ b)", "relative_intensity": 0, "raman_active": true, "kinetic_energy": "O 58%, Bi 23%, P 18%", "motion": "shifts PO₄ groups"}, {"frequency_cm-1": 119, "symmetry": "A (∥ b)", "relative_intensity": 0, "raman_active": true, "kinetic_energy": "O 60%, Bi 36%"}, {"frequency_cm-1": 130, "symmetry": "A (∥ b)", "relative_intensity": 12, "raman_active": true, "kinetic_energy": "O 61%, Bi 28%"}, {"frequency_cm-1": 131, "symmetry": "B (⊥ b)", "relative_intensity": 0, "raman_active": true, "kinetic_energy": "O 67%, Bi 26%", "motion": "turns PO₄ groups"}, {"frequency_cm-1": 137, "symmetry": "B (⊥ b)", "relative_intensity": 2, "raman_active": true, "kinetic_energy": "Bi 80%, O 19%"}, {"frequency_cm-1": 141, "symmetry": "A (∥ b)", "relative_intensity": 0, "raman_active": true, "kinetic_energy": "Bi 73%, O 25%"}, {"frequency_cm-1": 151, "symmetry": "A (∥ b)", "relative_intensity": 1, "raman_active": true, "kinetic_energy": "Bi 60%, O 38%"}, {"frequency_cm-1": 156, "symmetry": "B (⊥ b)", "relative_intensity": 0, "raman_active": true, "kinetic_energy": "Bi 84%"}, {"frequency_cm-1": 172, "symmetry": "A (∥ b)", "relative_intensity": 0, "raman_active": true, "kinetic_energy": "Bi 86%"}, {"frequency_cm-1": 174, "symmetry": "A (∥ b)", "relative_intensity": 0, "raman_active": true, "kinetic_energy": "O 73%, Bi 26%", "motion": "turns PO₄ groups"}, {"frequency_cm-1": 174, "symmetry": "B (⊥ b)", "relative_intensity": 7, "raman_active": true, "kinetic_energy": "O 67%"}, {"frequency_cm-1": 198, "symmetry": "A (∥ b)", "relative_intensity": 14, "raman_active": true, "kinetic_energy": "O 62%, Hf 30%"}, {"frequency_cm-1": 199, "symmetry": "B (⊥ b)", "relative_intensity": 15, "raman_active": true, "kinetic_energy": "O 62%, Hf 23%"}, {"frequency_cm-1": 220, "symmetry": "A (∥ b)", "relative_intensity": 20, "raman_active": true, "kinetic_energy": "O 74%"}, {"frequency_cm-1": 225, "symmetry": "B (⊥ b)", "relative_intensity": 64, "raman_active": true, "kinetic_energy": "O 57%, Hf 33%"}, {"frequency_cm-1": 236, "symmetry": "A (∥ b)", "relative_intensity": 1, "raman_active": true, "kinetic_energy": "O 69%, P 21%", "motion": "shifts PO₄ groups"}, {"frequency_cm-1": 237, "symmetry": "B (⊥ b)", "relative_intensity": 8, "raman_active": true, "kinetic_energy": "O 71%"}, {"frequency_cm-1": 250, "symmetry": "B (⊥ b)", "relative_intensity": 10, "raman_active": true, "kinetic_energy": "O 89%"}, {"frequency_cm-1": 271, "symmetry": "B (⊥ b)", "relative_intensity": 0, "raman_active": true, "kinetic_energy": "O 91%"}, {"frequency_cm-1": 280, "symmetry": "A (∥ b)", "relative_intensity": 2, "raman_active": true, "kinetic_energy": "O 94%"}, {"frequency_cm-1": 284, "symmetry": "B (⊥ b)", "relative_intensity": 7, "raman_active": true, "kinetic_energy": "O 93%"}, {"frequency_cm-1": 290, "symmetry": "A (∥ b)", "relative_intensity": 17, "raman_active": true, "kinetic_energy": "O 96%"}, {"frequency_cm-1": 304, "symmetry": "A (∥ b)", "relative_intensity": 77, "raman_active": true, "kinetic_energy": "O 91%"}, {"frequency_cm-1": 336, "symmetry": "B (⊥ b)", "relative_intensity": 18, "raman_active": true, "kinetic_energy": "O 97%"}, {"frequency_cm-1": 351, "symmetry": "B (⊥ b)", "relative_intensity": 42, "raman_active": true, "kinetic_energy": "O 97%"}, {"frequency_cm-1": 365, "symmetry": "A (∥ b)", "relative_intensity": 18, "raman_active": true, "kinetic_energy": "O 98%"}, {"frequency_cm-1": 372, "symmetry": "B (⊥ b)", "relative_intensity": 0, "raman_active": true, "kinetic_energy": "O 98%", "motion": "bends PO₄ groups"}, {"frequency_cm-1": 383, "symmetry": "A (∥ b)", "relative_intensity": 3, "raman_active": true, "kinetic_energy": "O 99%"}, {"frequency_cm-1": 396, "symmetry": "B (⊥ b)", "relative_intensity": 2, "raman_active": true, "kinetic_energy": "O 99%"}, {"frequency_cm-1": 397, "symmetry": "A (∥ b)", "relative_intensity": 4, "raman_active": true, "kinetic_energy": "O 99%", "motion": "bends PO₄ groups"}, {"frequency_cm-1": 410, "symmetry": "A (∥ b)", "relative_intensity": 0, "raman_active": true, "kinetic_energy": "O 100%", "motion": "bends PO₄ groups"}, {"frequency_cm-1": 419, "symmetry": "B (⊥ b)", "relative_intensity": 16, "raman_active": true, "kinetic_energy": "O 98%"}, {"frequency_cm-1": 428, "symmetry": "B (⊥ b)", "relative_intensity": 5, "raman_active": true, "kinetic_energy": "O 99%"}, {"frequency_cm-1": 439, "symmetry": "B (⊥ b)", "relative_intensity": 53, "raman_active": true, "kinetic_energy": "O 93%"}, {"frequency_cm-1": 457, "symmetry": "A (∥ b)", "relative_intensity": 3, "raman_active": true, "kinetic_energy": "O 99%"}, {"frequency_cm-1": 469, "symmetry": "B (⊥ b)", "relative_intensity": 65, "raman_active": true, "kinetic_energy": "O 95%"}, {"frequency_cm-1": 480, "symmetry": "A (∥ b)", "relative_intensity": 0, "raman_active": true, "kinetic_energy": "O 99%"}, {"frequency_cm-1": 513, "symmetry": "A (∥ b)", "relative_intensity": 0, "raman_active": true, "kinetic_energy": "O 86%"}, {"frequency_cm-1": 521, "symmetry": "B (⊥ b)", "relative_intensity": 3, "raman_active": true, "kinetic_energy": "O 85%"}, {"frequency_cm-1": 527, "symmetry": "A (∥ b)", "relative_intensity": 1, "raman_active": true, "kinetic_energy": "O 88%"}, {"frequency_cm-1": 530, "symmetry": "B (⊥ b)", "relative_intensity": 6, "raman_active": true, "kinetic_energy": "O 77%, P 22%", "motion": "bends PO₄ groups"}, {"frequency_cm-1": 553, "symmetry": "B (⊥ b)", "relative_intensity": 3, "raman_active": true, "kinetic_energy": "O 88%"}, {"frequency_cm-1": 555, "symmetry": "A (∥ b)", "relative_intensity": 0, "raman_active": true, "kinetic_energy": "O 79%, P 20%", "motion": "bends PO₄ groups"}, {"frequency_cm-1": 564, "symmetry": "B (⊥ b)", "relative_intensity": 5, "raman_active": true, "kinetic_energy": "O 91%"}, {"frequency_cm-1": 565, "symmetry": "A (∥ b)", "relative_intensity": 2, "raman_active": true, "kinetic_energy": "O 90%"}, {"frequency_cm-1": 582, "symmetry": "A (∥ b)", "relative_intensity": 5, "raman_active": true, "kinetic_energy": "O 57%, P 41%", "motion": "bends PO₄ groups"}, {"frequency_cm-1": 582, "symmetry": "B (⊥ b)", "relative_intensity": 0, "raman_active": true, "kinetic_energy": "O 59%, P 41%", "motion": "bends PO₄ groups"}, {"frequency_cm-1": 602, "symmetry": "B (⊥ b)", "relative_intensity": 0, "raman_active": true, "kinetic_energy": "O 96%"}, {"frequency_cm-1": 664, "symmetry": "A (∥ b)", "relative_intensity": 5, "raman_active": true, "kinetic_energy": "O 97%", "motion": "stretches Hf–O"}, {"frequency_cm-1": 896, "symmetry": "A (∥ b)", "relative_intensity": 99, "raman_active": true, "kinetic_energy": "O 66%, P 34%", "motion": "stretches P–O antisymmetrically"}, {"frequency_cm-1": 904, "symmetry": "B (⊥ b)", "relative_intensity": 3, "raman_active": true, "kinetic_energy": "O 69%, P 31%", "motion": "stretches P–O antisymmetrically"}, {"frequency_cm-1": 950, "symmetry": "B (⊥ b)", "relative_intensity": 47, "raman_active": true, "kinetic_energy": "O 86%", "motion": "stretches P–O"}, {"frequency_cm-1": 977, "symmetry": "A (∥ b)", "relative_intensity": 0, "raman_active": true, "kinetic_energy": "O 92%", "motion": "stretches P–O"}, {"frequency_cm-1": 984, "symmetry": "B (⊥ b)", "relative_intensity": 48, "raman_active": true, "kinetic_energy": "O 72%, P 28%", "motion": "stretches P–O"}, {"frequency_cm-1": 1030, "symmetry": "A (∥ b)", "relative_intensity": 0, "raman_active": true, "kinetic_energy": "O 69%, P 31%", "motion": "stretches P–O antisymmetrically"}, {"frequency_cm-1": 1114, "symmetry": "A (∥ b)", "relative_intensity": 0, "raman_active": true, "kinetic_energy": "O 56%, P 44%", "motion": "stretches P–O antisymmetrically"}, {"frequency_cm-1": 1118, "symmetry": "B (⊥ b)", "relative_intensity": 100, "raman_active": true, "kinetic_energy": "O 56%, P 43%", "motion": "stretches P–O antisymmetrically"}]}, "structure": {"cell": {"a": 15.581, "b": 5.458, "c": 11.429, "beta": 132.78}, "sites": [["Bi", "4c", 0.0089, 0, 0.3503], ["Bi", "4c", 0.1654, 0.4974, 0.6786], ["Bi", "4c", 0.1799, 0.5556, 0.0174], ["Hf", "2a", 0, 0.9827, 0], ["P", "4c", 0.1326, 0.4794, 0.2774], ["O", "2b", 0, 0.2493, 0.5], ["O", "2b", 0, 0.7638, 0.5], ["O", "4c", 0.0507, 0.6972, 0.166], ["O", "4c", 0.0683, 0.2427, 0.172], ["O", "4c", 0.1383, 0.4644, 0.4144], ["O", "4c", 0.1465, 0.7367, 0.8189], ["O", "4c", 0.1474, 0.2304, 0.8142], ["O", "4c", 0.1529, 0.9294, 0.058], ["O", "4c", 0.2486, 0.5017, 0.318]], "relaxed_in": "r²SCAN", "starting_structure": "a guess, made by putting other elements into another crystal's structure, and relaxing or resizing it with learned potentials"}, "ground_state": {"method": "r²SCAN", "program": "dft", "energy_above_hull_meV_per_atom": 0, "magnetic_order": "none"}, "notes_on_the_results": {"notes": ["The second strongest line, at 896 cm⁻¹, is 99% as strong as the strongest, so a small error could make them change places.", "The Born charges, as means over directions and each element's atoms, are 4.28 for Bi, 5.64 for Hf, 4.16 for P and −2.48 for O. A line's dipole needn't follow from the mean Born charges, since their principal values run from 3.22 to 5.67 for Bi, from 4.60 to 6.88 for Hf and from −4.13 to −1.31 for O.", "The remaining notes are on the crystal's structure and ground state.", "Without spin–orbit coupling, a wide gap in r²SCAN of an oxide of Bi is typically within about 10% of the measured edge of absorption."]}, "run_times": {"this_property": ["r²SCAN DFPT Γ-point phonons, permittivity and Born charges with their ground state (25 atoms, 24 k-points, further k-points of its own for the field's response): 1.8 min on 16 vCPUs (AMD EPYC).", "r²SCAN DFPT Γ-point phonons with their ground state (25 atoms, 120 k-points): 4.3 min on 16 vCPUs (AMD EPYC).", "Together these used 98 vCPU-minutes."]}}